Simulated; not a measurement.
{"formula": "CaLa3Ni14", "space_group": "R3m", "property": "magnetocrystalline anisotropy and orbital moments", "method": {"name": "r²SCAN with spin–orbit coupling, in the projected form, by second variation, summed by tetrahedra, without the spins' canting", "program": "dft", "known_error": "On 20 ferromagnetic metals in our tests, given their measured structures and orders, it had the measured easy direction for 16 and the anisotropy constant within a factor of two for 10, but another order can reverse its sign. r²SCAN has no unique form for spins that can tilt. On 60 random magnets with small cells, in the DFT code but with smearing, older PAW data and coarser k-meshes, the spin–orbit part in its multicollinear form, which we trust less, differed from the projected form's by a median of 21%, and had the other sign for 6."}, "notes": ["The anisotropy is for 0 K, and includes the dipolar energy. We haven't tested the orbital moments against measurements.", "An element's sites are numbered as they come in the structure."], "caution": "The crystal's structure or ground state is in some doubt; see the notes after the results.", "values": {"anisotropy_constant_MJ_per_m3": 0.026, "anisotropy_energy_meV_per_magnetic_atom": 0.0042, "easy_axis": "c", "direction_is_clear_of_the_k_point_error": true, "spin_magnetisation_T": 0.15, "orbital_moments_μB": {"spins along c": {"La1": -0.005, "La2": -0.005, "La3": -0.004, "Ni1": 0.019, "Ni2": 0.019, "Ni3": 0.013, "Ni4": 0.021, "Ni5": 0.016, "Ni6": 0.016, "Ni7": 0.034, "Ni8": 0.023}, "spins along a": {"La1": -0.006, "La2": -0.005, "La3": -0.005, "Ni1": 0.024, "Ni2": 0.024, "Ni3": 0.012, "Ni4": 0.029, "Ni5": 0.025, "Ni6": 0.017, "Ni7": 0.032, "Ni8": 0.023}}}, "structure": {"cell": {"a": 4.987, "c": 36.322}, "sites": [["Ca", "3a", 0, 0, -0.0002], ["La", "3a", 0, 0, 0.0946], ["La", "3a", 0, 0, 0.1984], ["La", "3a", 0, 0, 0.2955], ["Ni", "3a", 0, 0, 0.4257], ["Ni", "3a", 0, 0, 0.5351], ["Ni", "3a", 0, 0, 0.6481], ["Ni", "3a", 0, 0, 0.7599], ["Ni", "3a", 0, 0, 0.8689], ["Ni", "9b", 0.1663, 0.8337, 0.5896], ["Ni", "9b", 0.1666, 0.8334, 0.4806], ["Ni", "9b", 0.1675, 0.8325, 0.372]], "relaxed_in": "r²SCAN", "starting_structure": "a guess, made by putting other elements into another crystal's structure, and relaxing or resizing it with learned potentials"}, "ground_state": {"method": "r²SCAN", "program": "dft", "energy_above_hull_meV_per_atom": 1, "magnetic_order": "ferromagnetic", "kind_of_order_is_decided_in_this_method": false}, "notes_on_the_results": {"notes": ["Spin–orbit coupling is added to the collinear state by second variation. In r²SCAN the spin moments within atomic spheres are Ca −0.04, La1 −0.07, La2 −0.07, La3 −0.06, Ni1 0.32, Ni2 0.31, Ni3 0.18, Ni4 0.35, Ni5 0.31, Ni6 0.23, Ni7 0.47, Ni8 0.31 μB.", "The easy axis is c. Spins at right angles to it, along a, cost 0.0042 meV per magnetic atom more, so K = 0.0260 MJ/m³, to within about 0.0121 from the k-points and how they are summed.", "In meV per magnetic atom, the energy along a less that along c is made of +0.0079 from spin–orbit coupling in second variation with smearing, −0.0039 from removing the smearing and +0.0002 from the dipolar fields between the atoms (without a sample's shape). Half the change in each element's spin–orbit energy is Ca +0.0000, La +0.0004, Ni +0.0078. That splits what two elements cause together equally between them, and would add up to the first part if second order were exact.", "Orbital moments are means over a site's atoms, projected on orthogonalised (Löwdin) atomic orbitals, in second variation, and positive where parallel to the atom's spin.", "The anisotropy field 2|K|/M would be 0.44 T and the hardness 1.21, but no field, magnetic hardness or energy product is given as a value where μ₀M is under 0.2 T.", "The dipolar part is summed over the spin density of the run without spin–orbit coupling. It leaves out each atom's field on itself, taking an atom to be all the points that lie nearest to it. With touching spheres as the atoms, it would be +0.0003 meV per magnetic atom, in place of +0.0002.", "In its projected form, r²SCAN sees the spin density only along the direction that is being tested, so a tilt of the spins away from that direction has no exchange field. Symmetry lets the spins cant when they lie along some of these directions. The projected form leaves out the energy of that canting, which can exceed the whole anisotropy, and reverse its sign.", "The finest k-mesh has 1,352 points. The directions' energies are summed on it by tetrahedra, which have no smearing but converge more slowly with the k-mesh. The density, the spin and orbital moments and the elements' shares have a Gaussian smearing of 0.1 eV. The PAW data and the cutoff, of 528 eV, are the defaults of the DFT code.", "The remaining notes are on the crystal's structure and ground state.", "The magnetic order is undecided, since the lowest states are too close to rank with confidence. DFT often gives a metal weak moments that the real one lacks, so this one's may not be real."]}, "run_times": {"this_property": ["r²SCAN single point (18 atoms, 169 k-points, spin-polarised): 38 s on 8 vCPUs (Intel Xeon).", "NumPy and SciPy, dipolar sum over the spin density: 9 s on 8 vCPUs (Intel Xeon).", "r²SCAN single point with force-theorem magnetic anisotropy, continued from the converged state, 2 runs (18 atoms, 169 k-points, spin-polarised): 2.1 min and 9.4 min (1,352-point k-mesh for the non-self-consistent bands) on 8 vCPUs (Intel Xeon).", "Together these used 98 vCPU-minutes."]}}